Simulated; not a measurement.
{"property": "nucleation of a metal on a surface: a small cluster, flat against heaped", "metal": "Sn", "atoms": 2, "substrate": "hydroxylated α-Al₂O₃(0001), with 15.3 bridging OH per nm²", "series": ["Sn clusters on hydroxylated α-Al₂O₃(0001), with 15.3 bridging OH per nm², by the number of atoms", "Clusters of 2 atoms on hydroxylated α-Al₂O₃(0001), with 15.3 bridging OH per nm², by the metal", "Clusters of 2 Sn atoms, by the substrate"], "slab": "The slab was cut from the bulk crystal, with 4 Al–O₃–Al layers, of which the lowest is held. Each outer Al was replaced by three H. Its back is bare and relaxed. Its cell has 154 atoms.", "method": "Plane-wave PAW DFT, with a dipole correction, a 2×2 k-mesh and 0.03 eV of Gaussian smearing, from which the energies are extrapolated to none. r²SCAN+rVV10 (cutoff 570 eV) chose the structures. PBEsol (510 eV) and rev-vdW-DF2 (510 eV) relaxed those again wherever they give a value, with no wider search. All are on r²SCAN+rVV10's lattice. HSE06+D3(BJ) (510 eV) gives single points on r²SCAN+rVV10's structures. In the DFT code each final energy had a search for lower electronic states with collinear spins, which doesn't try every magnetic order. There is no spin–orbit, zero-point or thermal term, and no vibrations were calculated. The free atom is in each method's lowest state, which needn't be the real atom's.", "search": "The learned potentials PET-MAD-S v1.6.0 and PET-OMat-S v1.0.0 (with D3) and a third one relaxed 350 random, grown and altered starts, and any that split or came within 4.3 Å of its periodic image was dropped. r²SCAN+rVV10 at 450 eV on a 1×1 k-mesh shifted off Γ began to relax 15 of their low structures, and went on with 5, of which 2 had the full settings. A potential also chose some of the relaxations' steps, but every structure here ends on DFT's own forces (at most 0.06 eV/Å, or 0.08 in the other relaxed methods).", "definitions": "A cluster is heaped if an atom sits on top of others, or stands over 1.2 Å above one and clearly further from the slab, so an upright one counts. Any other is called flat, and can be tilted, puckered or even three-dimensional. Either may be a saddle. One under which a bond of the slab has parted counts apart, as reacted. Reactions, alloying and defects weren't searched for. But for their difference, the energies are of the lower of flat and heaped, and a positive binding is a gain.", "known_errors": "This method missed our own marks against measurements. In r²SCAN+rVV10, dimers' binding on metals had a median error of 47% (0.09 eV; always guessing the measured median gives 34%), too strong in 6 of 14, with the right sign in 10 of 11 changes over 0.1 eV. Lone atoms' binding, nearly all on metals, had a median error of 26% (0.53 eV; always guessing the measured median gives 15%), too strong in 21 of 26, with the right sign in 48 of 62 changes over 0.1 eV. Whether the flat cluster of six is the lower gave the observed wetting in 50 of 59 pairs, and wrongly said 'wets' in 9 and 'does not wet' in 0, while guessing that metals alone are wetted gets 50. No nitride, silica or passivated face was among these. A search of twice the effort from another seed, on 25 random pairs of this sort, ended over 0.1 eV lower for 8 of 129 structures and as much higher for 1 (by at most 1.2 eV, or 11% of that one's binding against free atoms). It found 6 forms that the first hadn't, and missed 3. With a denser mesh (and a metal one layer thicker) or a wider sheet, the binding per atom of 12 clusters of four against free atoms moved by at most 0.09 eV (2%). Heaped less flat moved by at most 0.11 eV (10% of its mean size), but for one case whose new search missed the lowest heap, by 2.0 eV.", "doubts": ["Some of these results are doubtful; see the notes after them."], "energies_eV": {"binding per atom, against lone adatoms": {"r²SCAN+rVV10": 0.7, "PBEsol": 0.93, "rev-vdW-DF2": 0.83, "HSE06+D3(BJ)": 0.74}, "binding of the last atom, against a lone adatom": {"r²SCAN+rVV10": 1.39, "PBEsol": 1.87, "rev-vdW-DF2": 1.65, "HSE06+D3(BJ)": 1.48}, "binding per atom, against free atoms": {"r²SCAN+rVV10": 2.07, "PBEsol": 2.17, "rev-vdW-DF2": 2.08, "HSE06+D3(BJ)": 2.17}}, "agreement_on_the_sign": {"binding per atom, against lone adatoms": "all 4 methods agree"}, "forms_not_found": {"heaped": "Of the heaped structures that r²SCAN+rVV10 followed, 7 became flat."}, "structures_in_r²SCAN+rVV10": {"surface_cell_ang": [[12.58, 0.0], [-6.29, 10.89]], "flat": {"shape": "a line", "raised_atoms": 0, "distances_between_neighbours_ang": [2.76], "each_atom's_nearest_in_the_slab_ang": ["O 2.33, H 2.67", "O 2.36, H 2.66"], "heights_over_the_clean_slab's_highest_atom_but_H_ang": [2.33, 2.38], "largest_move_of_a_slab_atom_but_H_ang": 0.13, "bader_charge_e": 0.06, "atoms'_Hirshfeld_moments_muB": [0.0, 0.0], "moment_of_the_cell_muB": 0.0, "highest_filled_and_lowest_empty_level_on_the_mesh_from_the_vacuum_eV": [-4.05, -2.26], "binding_within_the_cluster_lifted_off_and_frozen_eV": 2.56, "binding_of_that_frozen_cluster_to_the_slab_eV": 1.58, "distance_to_its_periodic_image_ang": 10.0, "atoms_from_its_middle_ang": ["Sn -1.03 0.92 -0.03", "Sn 1.03 -0.92 0.03"], "nearest_slab_atoms_ang": ["O -0.90 1.00 -2.35", "O 0.98 -0.97 -2.34", "H 1.41 -1.84 -2.44", "H -0.15 1.62 -2.45", "H -2.39 2.81 -1.48", "H -3.40 0.82 -1.49", "H 1.97 1.27 -1.51", "H -1.47 -1.77 -1.47", "H 0.60 -3.28 -2.02"]}}, "states_in_HSE06+D3(BJ)": {"flat": {"moment_of_the_cell_muB": 0.0, "highest_filled_and_lowest_empty_level_on_the_mesh_from_the_vacuum_eV": [-4.14, -2.0]}, "clean slab": {"band_edges_from_the_vacuum_on_a_3x3_mesh_through_Gamma_eV": [-6.32, -0.63]}}, "lone_adatom": {"binding_against_the_free_atom_eV": {"r²SCAN+rVV10": 1.37, "PBEsol": 1.24, "rev-vdW-DF2": 1.25, "HSE06+D3(BJ)": 1.43}, "in_r²SCAN+rVV10": {"each_atom's_nearest_in_the_slab_ang": ["O 2.28"], "heights_over_the_clean_slab's_highest_atom_but_H_ang": [2.31], "largest_move_of_a_slab_atom_but_H_ang": 0.09, "bader_charge_e": 0.04, "atoms'_Hirshfeld_moments_muB": [1.5], "moment_of_the_cell_muB": 2.0, "highest_filled_and_lowest_empty_level_on_the_mesh_from_the_vacuum_eV": [-3.88, -2.14]}}, "free_atom's_unpaired_electrons": {"r²SCAN+rVV10": 2.0, "PBEsol": 2.0, "rev-vdW-DF2": 2.0, "HSE06+D3(BJ)": 2.0}, "clean_slab_in_r²SCAN+rVV10": {"band_edges_from_the_vacuum_on_a_3x3_mesh_through_Gamma_eV": [-5.57, -0.57]}, "notes_on_the_results": {"doubts": ["The program questioned the state or energy of the free atom in PBEsol (fractionally_occupied_shell) and the free atom in rev-vdW-DF2 (fractionally_occupied_shell)."]}, "run_times": ["relaxations with a learned potential, and not DFT, 5 runs (155 to 156 atoms): 1 to 9 s each on one shared H100.", "search for a cluster's structures on the learned potential PET-MAD-S v1.6.0, 2 runs (155 to 156 atoms): 570 to 690 s each on 8 vCPUs (AMD EPYC, Intel Xeon).", "search for a cluster's structures on the learned potential PET-OMat-S v1.0.0, 2 runs (155 to 156 atoms): 1,038 to 1,211 s each on 8 vCPUs (AMD EPYC, Intel Xeon).", "r²SCAN+rVV10 points of a first look at a cluster, in the DFT code, 6 runs (155 to 156 atoms): 143 to 470 s each on 8 vCPUs (AMD EPYC 9755, Intel Xeon).", "r²SCAN+rVV10 points of a first look at a cluster (first steps chosen on PET-MAD-S v1.6.0, corrected to them), in the DFT code, 9 runs (155 to 156 atoms): 189 to 375 s each on 8 vCPUs (AMD EPYC 9755, Intel Xeon).", "r²SCAN+rVV10 points of a first look at a cluster (first steps chosen on PET-OMat-S v1.0.0, corrected to them), in the DFT code, 8 runs (155 to 156 atoms): 151 to 856 s each on 8 vCPUs (AMD EPYC, AMD EPYC 9755, Intel Xeon).", "r²SCAN+rVV10 points that relax a cluster, in the DFT code, 3 runs (155 to 156 atoms): 42 to 75 s each on 8 vCPUs (AMD EPYC 9755, Intel Xeon).", "r²SCAN+rVV10 points that relax a cluster (first steps chosen on PET-OMat-S v1.0.0, corrected to them), in the DFT code, 4 runs (155 to 156 atoms): 143 to 1,483 s each on 8 vCPUs (AMD EPYC 9755, Intel Xeon).", "r²SCAN+rVV10 points that relax a cluster, with the search for lower states, in the DFT code, 3 runs (155 to 156 atoms): 475 to 801 s each on 16 vCPUs (AMD EPYC, AMD EPYC 9755, Intel Xeon).", "PBEsol points that relax a cluster, with the search for lower states, in the DFT code, 2 runs (155 to 156 atoms): 231 to 429 s each on 16 vCPUs (Intel Xeon, Intel Xeon 6975P-C).", "rev-vdW-DF2 points that relax a cluster, with the search for lower states, in the DFT code, 2 runs (155 to 156 atoms): 162 to 471 s each on 16 vCPUs (AMD EPYC, Intel Xeon 6975P-C).", "HSE06+D3(BJ) single point of a cluster on its slab, with the search for lower states, in the DFT code, 2 runs (155 to 156 atoms): 1,725 to 3,606 s each on 32 vCPUs (AMD EPYC 9755, Intel Xeon).", "r²SCAN+rVV10 single points of a cluster lifted off its slab, with the search for lower states, in the DFT code (2 atoms): 80 s on 8 vCPUs (AMD EPYC 9755).", "r²SCAN+rVV10 relaxation of a clean slab (154 atoms): 156 s on 16 vCPUs (AMD EPYC).", "test of whether clusters break a slab's bonds, on the learned potential PET-MAD-S v1.6.0 (158 atoms): 148 s on 4 vCPUs (Intel Xeon).", "test of whether clusters break a slab's bonds, on the learned potential PET-OMat-S v1.0.0 (158 atoms): 293 s on 4 vCPUs (Intel Xeon).", "drawing of a cluster's random starts, 14 runs (155 to 160 atoms): 2 to 3 s each on 4 vCPUs (Intel Xeon).", "r²SCAN+rVV10 points that relax a cluster (first steps chosen on PET-MAD-S v1.6.0, corrected to them), in the DFT code, 2 runs (155 atoms): 103 to 126 s each on 8 vCPUs (AMD EPYC, Intel Xeon).", "PBEsol relaxation of a clean slab, 2 runs (154 atoms): 37 to 89 s each on 16 vCPUs (AMD EPYC).", "rev-vdW-DF2 relaxation of a clean slab, 2 runs (154 atoms): 47 to 117 s each on 16 vCPUs (AMD EPYC).", "r²SCAN+rVV10 single point of a clean slab, with the search for lower states, in the DFT code (154 atoms): 119 s on 16 vCPUs (AMD EPYC).", "r²SCAN+rVV10 states of a free atom in the DFT code (1 atoms): 113 s on 8 vCPUs (AMD EPYC).", "r²SCAN+rVV10 single point of a clean slab, for its band edges, in the DFT code (154 atoms): 10 s on one H200.", "PBEsol single point of a clean slab, with the search for lower states, in the DFT code (154 atoms): 77 s on 16 vCPUs (AMD EPYC).", "PBEsol states of a free atom in the DFT code (1 atoms): 78 s on 8 vCPUs (AMD EPYC).", "rev-vdW-DF2 single point of a clean slab, with the search for lower states, in the DFT code (154 atoms): 87 s on 16 vCPUs (AMD EPYC).", "rev-vdW-DF2 states of a free atom in the DFT code (1 atoms): 86 s on 8 vCPUs (AMD EPYC).", "HSE06+D3(BJ) single point of a clean slab, with the search for lower states, in the DFT code (154 atoms): 43 s on one H200.", "HSE06+D3(BJ) states of a free atom in the DFT code (1 atoms): 126 s on 8 vCPUs (AMD EPYC).", "HSE06+D3(BJ) single point of a clean slab, for its band edges, in the DFT code (154 atoms): 13 s on one H100."]}